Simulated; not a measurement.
{"what": "One Ar atom of 25 eV hits aminated monoclinic HfO₂(001), with 3.8 bridging NH₂ and 3.8 bridging OH per nm², after adding 3.8 HF per nm², along the normal, as an ion from a plasma would", "aimed_at": "point 1 of an evenly scattered sequence", "series": "Other records change one of the energy, the projectile, the angle, the aim and the surface.", "method": "Born–Oppenheimer dynamics on r²SCAN forces from plane-wave PAW DFT in VASP, at a cutoff of 400 eV, with the PAW files H_GW, N_GW_new, O_GW_new, Hf_sv_GW, F_GW_new and Ar_GW, the Γ point, Gaussian smearing of 0.08 eV and no dipole correction. Our script moved the atoms by velocity Verlet, with a varying time step. The slab was relaxed in r²SCAN, to forces of 0.03 eV/Å, and starts at rest, with no thermal or zero-point motion. The Ar arrives as a neutral atom with 25 eV far from the surface, and stands for an ion that has been neutralised on its way in. The atoms at the slab's back are on weak springs, with friction and a mass of at least 16 daltons, so that they take up the shock as a deep solid would. Atoms over 4.1 Å to the side of the first contact have a weaker friction, which takes up what would have spread sideways, unless the projectile has touched them or they're off their sites. Spin-polarised states are tried as atoms come loose. They're also tried every 70 steps while a bond is broken. From 184 fs on, up to 32 more trials come every four steps while a recoil of B, C, N, O, S, Se, Mo or W that has been torn from its bonds has no moment, or has come back with a high spin (when a lower one is tried), and up to 20 of them every ten steps while a bond is broken and there's no spin. A torn recoil counts as loose. If a trial's state is lower, and the atom or group that gains the moment is loose, that gets the difference back as motion, having been pulled back by too high a state. Otherwise the difference is lost. Whatever comes clear of the slab is taken out of the cell, and its energy is corrected for the rest of its way by calculating it and the slab apart. The run ends 60 fs after the last atom had 1 eV or was on its way out, or at a limit of time or steps. It goes on for up to 510 fs after the hardest collision while a halogen, or a projectile heavier than He, is driven in and most of the energy is potential, since it may then rebound. If a bond has changed, an atom other than H is over 2 Å from its place, or the slab has gained or lost an atom, it's then relaxed with its back held, which is a sudden quench.", "surface": "The slab was cut from the bulk crystal, with 4 trilayers, of which the lowest is held. NH₃ was split on it, at places that were sought with the learned potential PET-MAD and ranked in r²SCAN+rVV10. Its back has the same ending, which is held too. The modified layer is the lowest of 11,951 structures that a search on learned potentials tried, of which r²SCAN+rVV10 in our DFT code relaxed and ranked the best. It needn't be the form that a plasma leaves. The cell is Hf₃₂N₈O₆₄F₄H₂₈, over 106 Å², and 13.2 Å thick. Here only 36 atoms count as its back, and the rest are free. Before the impact, as judged by distance, 4 of the cell's 4 F atoms are already bonded to the host.", "known_errors": "This is one trajectory, and no yield or mean. The first collision changes smoothly with the aim and the energy, but what leaves and what damage stays can change wholly with a shift of a few tenths of an Å, as a real surface's vibrations would bring. The surface is undamaged, where one under a plasma is soon disordered. The electrons stay in their ground state, so an ion's neutralisation energy and any heating of the electrons are left out. Along the part of its path that lies no more than 1 Å outside the slab, Lindhard and Scharff's formula puts the projectile's loss to them at 1.5 eV (6% of its energy), which is only a rough guide for so slow an atom, and ignores the slab's gap, which should lessen it. The usual cells' sizes and frictions were tested with the learned potential NEP89 and a ZBL repulsion, on 780 impacts of Ar at 25 to 75 eV on 13 surfaces, against cells of about 800 to 1,500 atoms, which for the amorphous ones were wider but no deeper. The projectile's fate was the same in 97%, and the energy that it kept differed by a mean 0.4% of the impact's. Where either cell lost an atom off its top, both lost as many in about 70%. The counts of broken bonds differed by 28% of their mean. This sort of impact hasn't been checked against measurements.", "doubts": ["Some of these results are doubtful; see the notes after them."], "depths": "Depths count down from the host's top, which is the highest atom of its own elements in the slab at rest, outside any loose molecule, and are negative above that. Bonds are judged by distance.", "first_atoms_near_the_line_of_flight_in_r²SCAN": [{"atom": "F", "depth_Å": -0.26, "off_the_line_by_Å": 0.12, "bonded_to": "2 Hf", "its_shortest_bond_Å": 2.15, "Bader_charge_e": -0.78}, {"atom": "Hf", "depth_Å": 0.81, "off_the_line_by_Å": 1.94, "bonded_to": "1 N, 5 O and 1 F", "its_shortest_bond_Å": 2.01, "Bader_charge_e": 2.64}, {"atom": "Hf", "depth_Å": 1.22, "off_the_line_by_Å": 1.54, "bonded_to": "6 O and 1 F", "its_shortest_bond_Å": 2.03, "Bader_charge_e": 2.66}, {"atom": "O", "depth_Å": 2.22, "off_the_line_by_Å": 0.42, "bonded_to": "4 Hf", "its_shortest_bond_Å": 2.12, "Bader_charge_e": -1.35}], "outcome_in_r²SCAN": "The Ar is reflected, and keeps 1.53 eV (6.1% of its energy). Nothing else leaves within 397 fs. No bond is left broken or new.", "the_trajectory_in_r²SCAN": {"fs": 397, "steps": 272, "the_projectile's_greatest_depth_Å": -0.69, "its_closest_approaches_Å": {"F": 1.55, "H": 2.2, "Hf": 2.53, "N": 3.09, "O": 2.47}, "what_came_clear": [{"what": "Ar", "through": "the top", "clear_after_fs": 265, "kinetic_energy_far_away_eV": 1.53, "degrees_from_the_normal": 16, "turned_by_degrees": 164, "cost_of_the_rest_of_its_way_when_taken_out_eV": 0.02}], "greatest_kinetic_energy_of_one_of_the_slab's_atoms_eV": {"O": {"in_the_trajectory": 10.22, "from_a_head-on_collision_of_two_free_atoms": 20.42}, "Hf": {"in_the_trajectory": 0.76, "from_a_head-on_collision_of_two_free_atoms": 14.94}, "N": {"in_the_trajectory": 0.38, "from_a_head-on_collision_of_two_free_atoms": 19.22}, "H": {"in_the_trajectory": 0.14, "from_a_head-on_collision_of_two_free_atoms": 2.4}, "F": {"in_the_trajectory": 12.23, "from_a_head-on_collision_of_two_free_atoms": 21.84}}, "where_the_energy_is_at_the_end_eV": {"the_motion_of_all_that_left": 1.53, "the_motion_of_all_that_stayed": 6.32, "potential_energy": 7.39, "taken_up_by_friction": 11.06, "lost_by_the_total's_error": -1.3}, "some_steps": {"columns": ["fs", "the projectile's depth, Å", "its kinetic energy, eV", "its nearest atom, Å", "the slab's kinetic energy, eV", "the potential energy, eV"], "rows": [[1.2, -3.82, 25.03, "H 3.00", 0.0, -0.03], [7.1, -3.17, 25.01, "H 2.67", 0.0, 0.0], [13.0, -2.52, 24.39, "F 2.27", 0.01, 0.61], [19.0, -1.9, 19.25, "F 1.71", 0.65, 5.11], [22.7, -1.57, 11.51, "F 1.55", 4.36, 9.2], [29.2, -1.22, 3.15, "F 1.84", 12.54, 9.32], [70.0, -0.69, 0.02, "H 2.30", 8.01, 16.96], [110.5, -1.19, 0.94, "H 2.60", 9.12, 13.39], [160.0, -2.37, 1.44, "H 2.46", 8.1, 12.18], [184.0, -2.98, 1.46, "H 2.71", 10.68, 8.68], [206.5, -3.56, 1.49, "H 2.89", 10.22, 8.52], [251.5, -4.73, 1.56, "H 3.22", 8.19, 9.28], [292.0, null, null, null, 7.66, 8.66], [373.0, null, null, null, 6.6, 7.67]]}}, "the_hardest_collision": {"about": "The step with the greatest force on the projectile, before anything had left. Its potential energy counts from the slab at rest and the projectile far away, and is a single point in each method on r²SCAN's structures.", "fs": 22.7, "depth_Å": -1.57, "nearest_atom": "F", "distance_Å": 1.55, "r²SCAN_force_eV_per_Å": 29.0, "the_projectile's_kinetic_energy_eV": 11.51, "potential_energy_eV": {"r²SCAN": 9.2, "r²SCAN+rVV10": 9.02, "PBEsol": 8.7, "RPBE": 9.7}, "the_methods'_spread": "1.00 eV, which is 4% of the impact's energy", "potential_energy_in_tests_eV": {"r²SCAN with more k-points": 9.2}}, "starting_structure": {"about": "36 atoms at and beneath the first contact, relaxed in r²SCAN. All places are in Cartesian Å, with x and y from the aim, and z from the host's top. The line of flight crosses x = y = 0 at z = 4.05.", "cell": [[10.179, 0.0, 0.0], [0.0, 10.368, 0.0], [0.0, 0.0, 27.2]], "r²SCAN_gap_on_these_k-points_eV": 4.28, "atoms": ["H 1.40 1.98 2.05", "H 1.40 -3.20 2.05", "H 1.30 -1.72 1.32", "H 1.30 3.46 1.32", "H -3.79 -1.72 1.32", "H -2.35 -2.57 1.29", "H -2.35 2.62 1.29", "H 2.74 -2.57 1.29", "H 2.74 2.62 1.29", "N 1.72 2.53 1.25", "N 1.72 -2.65 1.25", "N -3.37 2.53 1.25", "N -3.37 -2.65 1.25", "F 0.12 0.02 0.26", "O -0.66 -2.54 0.00", "O -0.66 2.65 0.00", "H -1.71 1.31 -0.15", "H 3.38 1.31 -0.15", "H -1.71 -3.88 -0.15", "O -2.34 0.59 -0.45", "O 2.75 0.59 -0.45", "Hf 0.92 1.71 -0.81", "Hf 0.92 -3.48 -0.81", "Hf -1.17 -1.00 -1.22", "Hf 3.92 -1.00 -1.22", "Hf -1.17 4.19 -1.22", "O 2.15 -1.99 -1.48", "O -2.94 -1.99 -1.48", "O 2.15 3.19 -1.48", "O 0.36 0.22 -2.22", "O -0.10 -2.46 -2.51", "O -0.10 2.73 -2.51", "O -1.92 -0.28 -3.13", "O 3.17 -0.28 -3.13", "Hf 1.46 -1.35 -3.44", "Hf -0.74 1.21 -3.87"]}, "notes_on_the_results": {"doubts": ["The total energy rose by up to 1.30 eV (5% of the impact's energy)."]}, "run_times": ["r²SCAN relaxation in VASP (136 atoms): 3,380 s on 32 vCPUs (Intel Xeon).", "single points of a free atom or molecule in VASP, in several spin states (r²SCAN) (1 atoms): 32 s on 16 vCPUs (AMD EPYC).", "a leg of a r²SCAN trajectory in VASP, 3 runs (137 atoms): 3,411 to 7,279 s each on 32 vCPUs (AMD EPYC).", "single points in VASP (r²SCAN, r²SCAN+rVV10, PBEsol, RPBE), 2 runs (136 to 137 atoms): 316 to 419 s each on 32 vCPUs (AMD EPYC, Intel Xeon).", "single points of a free atom or molecule in VASP, in several spin states (r²SCAN, r²SCAN+rVV10, PBEsol, RPBE) (1 atoms): 54 s on 16 vCPUs (AMD EPYC).", "r²SCAN single point in VASP, with Bader's charges by critic2 (136 atoms): 278 s on 32 vCPUs (Intel Xeon).", "single point in VASP (r²SCAN), 2 runs (136 to 137 atoms): 479 to 486 s each on 32 vCPUs (AMD EPYC, Intel Xeon)."]}